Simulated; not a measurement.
{"formula": "Pd8Au2Sn", "space_group": "C2/m", "property": "Bader charges", "method": {"name": "r²SCAN, with Bader's analysis of the density", "program": "our DFT code", "known_error": "In our tests on over 100 crystals, our DFT code's and VASP's mean charges of an element differed by 0.01 e in the median, and by about 0.3 e at most, in perchlorates, where our DFT code's match a calculation with all the electrons."}, "notes": ["Sites are numbered by element in the order of the structure's list, and are given only where an element's atoms differ by 0.05 e or more.", "A Bader charge is not an oxidation state: in a salt it's usually smaller, and in an alloy it also counts how the atoms share the space.", "Our own script averages the atoms' charges, and gives any maximum of the density on a bond between two like atoms of a non-metal or metalloid to those atoms.", "Electrons between the atoms, as in an electride, count as an atom's unless the density has a maximum there.", "The values leave out spin–orbit coupling."], "structure": {"cell": {"a": 14.253, "b": 4.02, "c": 6.27, "beta": 105.4}, "sites": [["Pd", "4i", 0.0893, 0, 0.451], ["Pd", "4i", 0.1798, 0, 0.9084], ["Pd", "4i", 0.3647, 0, 0.8224], ["Pd", "4i", 0.4557, 0, 0.2743], ["Au", "4i", 0.2741, 0, 0.361], ["Sn", "2a", 0, 0, 0]], "relaxed_in": "r²SCAN", "starting_structure": "a guess, made by putting other elements into another crystal's structure, and relaxing or resizing it with learned potentials"}, "values": {"mean_charges_e": {"Pd": -0.08, "Au": -0.14, "Sn": 0.95}, "charges_of_unlike_sites_e": {"Pd1": -0.05, "Pd2": -0.05, "Pd3": -0.1, "Pd4": -0.12}, "mean_basin_volumes_Å3": {"Pd": 15.4, "Au": 17.4, "Sn": 14.9}}, "ground_state": {"method": "r²SCAN", "program": "our DFT code", "energy_above_hull_meV_per_atom": 0, "magnetic_order": "none"}, "run_times": {"this_property": ["Our DFT code, r²SCAN single point with Bader charges (11 atoms, 576 k-points): 27 s on 16 vCPUs (AMD EPYC)."]}}